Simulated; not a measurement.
{"material": "R-3m BaTiF₆(01-12) on R-3c AlF₃(01-12)", "family": "junctions of semiconductors and insulators", "design": {"substrate": "AlF3", "film": "BaTiF6", "fit": 1}, "method": "One abrupt interface between two stoichiometric slabs in vacuum, at 0 K, with the film strained to the substrate. Indices are on the axes of each space group's standard setting. Each crystal was relaxed beforehand in r²SCAN+rVV10 in VASP. The learned potential PET-MAD ranked its faces and endings, and with D3 chose the arrangement, and but for magnetic metals and some other magnets set the film's thinning and inner displacements and each slab's far face, which DFT holds as they are. r²SCAN+rVV10 in our DFT code (PAW, 480 eV, dipole correction) relaxed up to 6 Å on each side of the interface, and the same atoms of each slab alone, for up to three pairs of endings. The values are those of the pair with the highest work of separation less the cost of its two cuts, which is the potential's less what the bare slabs gain in DFT. Band edges are those of the unstrained bulk crystals in HSE06, plus any spin–orbit shift from r²SCAN in VASP, lined up by the atoms' potentials in each slab's middle, and followed to the interface along any field there.", "check_against_measurements": {"summary": "The valence offsets were compared with published measurements on 103 pairs, whatever face was measured, and the conduction offsets on 40, many of them derived from measured gaps. They were 0.91 and 0.93 eV off (root mean square). Half of the valence offsets were within 0.38 eV, but 19 missed by over 1 eV, and the worst by 3.9 eV. Sorted afterwards, those with a face that is said to be made neutral by a partly filled plane, or with a warning of a field, did no better than predicting no change, and those with a gap of over 6 eV were about 1.2 eV off. The work and the dipole are unchecked. About a fifth of the library was added after this comparison: most of its magnets, ordered alloys and semimetals, every crystal of over 24 atoms, and those with Pr, Nd or a noble gas.", "properties": {"valence offset": {"bar": "missed, with a mean error in a change of 0.92 eV, against a bar of 0.35 and 1.76 for predicting no change", "least_change_taken_as_resolved": "0.95 eV"}, "conduction offset": {"bar": "missed, with a mean error in a change of 0.70 eV, against a bar of 0.35 and 1.42 for predicting no change", "least_change_taken_as_resolved": "0.95 eV"}}}, "known_limit": "Our DFT code often warns that a k-mesh, which is shifted off Γ, lacks the crystal's symmetry. For 107 bulk crystals with that warning, the HSE06 gaps were within 0.1 eV of VASP's. Its effect on the slabs is untested.", "warnings": ["Nothing tests how far the two crystals would react in time, or whether this interface could be grown. Other faces, endings or oxygen contents can give very different values."], "caution": "Some of these results are doubtful; see the notes after them.", "substrate": {"formula": "AlF3", "space_group": "R-3c", "lattice_lengths_A": [4.795, 4.795, 12.48], "face": "(01-12)", "cells_in_the_ending": 1, "outer_planes_before_relaxing": "F, F₂ at 1.4 Å, Al₂ at 1.7 Å, F₂ at 2.1 Å (the cut goes through a plane of F₂, and leaves it partly filled, with F)", "on_the_relaxed_bare_face": "each element's outermost atom lies at a depth of 0.0 Å for F and 1.6 Å for Al", "hse06_gap_eV": 10.75, "r2scan_rvv10_gap_without_spin_orbit_coupling_eV": 9.22, "spin_orbit_coupling_included": false, "bare_ionisation_energy_eV": 13.56, "bare_electron_affinity_eV": 2.82}, "film": {"formula": "BaTiF6", "space_group": "R-3m", "lattice_lengths_A": [7.346, 7.346, 7.177], "face": "(01-12)", "cells_in_the_ending": 1, "outer_planes_before_relaxing": "F, F₂ at 1.1 Å, BaTi at 1.7 Å, F₂ at 2.3 Å", "on_the_relaxed_bare_face": "each element's outermost atom lies at a depth of 0.0 Å for F, 1.6 Å for Ti and 1.9 Å for Ba", "note": "The lattice lengths are the unstrained crystal's, and the bare levels the strained film's.", "hse06_gap_eV": 6.64, "r2scan_rvv10_gap_without_spin_orbit_coupling_eV": 4.98, "spin_orbit_coupling_included": true, "bare_ionisation_energy_eV": 10.22, "bare_electron_affinity_eV": 3.58}, "fit": "2 cells of BaTiF₆(01-12) on 3 of AlF₃(01-12), with [01-1-1] along [2-1-10], in 71.9 Å² and 240 atoms; the film is strained by +2.0% and −1.5% in the plane and +0.3% along its normal", "values": {"valence_offset_eV": 0.58, "conduction_offset_eV": -3.53, "work_of_separation_J_per_m2": 1.31, "shortest_distance_across_A": 1.77, "interface_dipole_eV": -2.76, "alignment": "straddling (type I), with the lower conduction edge in BaTiF₆ and the higher valence edge in BaTiF₆"}, "standard_errors": {}, "definitions": {"valence_offset_eV": "The film's valence edge less the substrate's.", "conduction_offset_eV": "The film's conduction edge less the substrate's.", "work_of_separation_J_per_m2": "The energy to part the interface into two relaxed slabs, with the film still strained.", "shortest_distance_across_A": "The shortest distance between an atom of the substrate and one of the film.", "interface_dipole_eV": "How far joining raises the film's levels against the substrate's, from where a common vacuum level puts them."}, "search": ["the learned potential PET-MAD, with D3's dispersion, relaxed 32 placings, and has a work of separation of 1.27 J/m² for this one", "AlF₃ ends, before relaxing and in one cell of its face, in F, F₂ at 1.4 Å, Al₂ at 1.7 Å, F₂ at 2.1 Å (the cut goes through a plane of F₂, and leaves it partly filled, with F)", "BaTiF₆ ends, before relaxing and in one cell of its face, in F, F₂ at 1.1 Å, BaTi at 1.7 Å, F₂ at 2.3 Å"], "other_endings": [], "bonding": "shortest distance across 1.77 Å (F–Al, the film's atom first); contacts within 1.17 times their covalent radii and 0.7 Å of both atoms' shortest: F–Al 4.2 per nm² at 1.77–1.89 Å, Ti–F 1.4 per nm² at 1.94 Å, Ba–F 5.6 per nm² at 2.45–3.17 Å", "structure": {"cell_A": [[4.795, 0.0, 0.0], [0.0, 14.991, 0.0], [0.0, 0.0, 53.76]], "symbols": "F F F Al Al F F F F F F Al Al F F F F F F Al Al F F F F F F Al Al F F F F F F Al Al F F F F F F Al Al F F F F F F Al Al F F F F F F Al Al F F F F F F Al Al F F F F F F Al Al F F F F F F Al Al F F F F F F Al Al F F F F F F Al Al F F F F F F Al Al F F F F F F Al Al F F F F F F Al Al F F F F F F Al Al F F F F F F Al Al F F F F F F Ba Ti F F F F F F Ba Ti F F F F F F Ba Ti F F F F F F Ba Ti F F F F F F Ba Ti F F F F F F Ba Ti F F F F F F Ba Ti F F F F F F Ba Ti F F F F F F Ba Ti F F F F F F Ba Ti F F F F F F Ba Ti F F F F F F Ba Ti F F F", "substrate_atoms": 144, "positions_from_the_learned_potential_A": [[4.31, 1.12, 6.92], [1.52, 2.05, 8.3], [1.11, 4.5, 8.25], [0.03, 0.99, 8.5], [2.39, 3.46, 8.85], [3.43, 4.88, 8.97], [3.85, 2.48, 9.02], [1.85, 3.39, 10.5], [0.47, 0.88, 10.36], [3.83, 4.3, 11.8], [3.35, 1.81, 11.8], [2.4, 3.29, 12.2], [0.01, 0.79, 12.12], [0.96, 2.27, 12.52], [1.44, 4.77, 12.52], [4.31, 0.69, 13.89], [2.88, 3.19, 13.89], [1.44, 1.61, 15.27], [0.96, 4.11, 15.27], [4.8, 0.59, 15.62], [2.4, 3.09, 15.62], [3.35, 4.57, 15.97], [3.84, 2.07, 15.97], [1.91, 2.99, 17.35], [0.48, 0.49, 17.35], [3.84, 3.91, 18.73], [3.35, 1.41, 18.73], [2.4, 2.89, 19.08], [4.8, 0.4, 19.08], [0.96, 1.88, 19.43], [1.44, 4.38, 19.43], [4.31, 0.3, 20.81], [2.88, 2.8, 20.81], [1.45, 1.21, 22.19], [0.94, 3.69, 22.18], [0.0, 0.2, 22.56], [2.39, 2.7, 22.53], [3.34, 4.18, 22.89], [3.84, 1.68, 22.9], [1.89, 2.6, 24.26], [0.5, 0.08, 24.3], [3.85, 3.47, 25.61], [3.35, 1.0, 25.63], [2.4, 2.5, 25.97], [4.79, 14.99, 26.04], [0.98, 1.47, 26.31], [1.45, 3.97, 26.4], [2.94, 2.34, 27.68], [4.31, 6.12, 6.92], [1.52, 7.04, 8.3], [1.11, 9.5, 8.25], [0.03, 5.98, 8.5], [2.39, 8.46, 8.85], [3.43, 9.88, 8.97], [3.85, 7.48, 9.02], [1.85, 8.39, 10.5], [0.47, 5.88, 10.36], [3.83, 9.3, 11.8], [3.35, 6.81, 11.8], [2.4, 8.29, 12.2], [0.01, 5.79, 12.12], [0.96, 7.27, 12.52], [1.44, 9.77, 12.52], [4.31, 5.69, 13.89], [2.88, 8.19, 13.89], [1.44, 6.61, 15.27], [0.96, 9.11, 15.27], [4.8, 5.59, 15.62], [2.4, 8.09, 15.62], [3.35, 9.57, 15.97], [3.84, 7.07, 15.97], [1.91, 7.99, 17.35], [0.48, 5.49, 17.35], [3.84, 8.91, 18.73], [3.35, 6.41, 18.73], [2.4, 7.89, 19.08], [4.8, 5.39, 19.08], [0.96, 6.87, 19.43], [1.44, 9.37, 19.43], [4.31, 5.29, 20.81], [2.88, 7.79, 20.81], [1.45, 6.2, 22.17], [0.95, 8.71, 22.17], [0.0, 5.19, 22.56], [2.39, 7.69, 22.54], [3.34, 9.18, 22.88], [3.84, 6.68, 22.88], [1.86, 7.58, 24.24], [0.5, 5.06, 24.28], [3.82, 8.47, 25.51], [3.3, 5.95, 25.52], [2.38, 7.46, 25.98], [4.73, 4.99, 26.02], [0.91, 6.45, 26.32], [1.4, 8.94, 26.36], [2.87, 7.27, 27.62], [4.31, 11.12, 6.92], [1.52, 12.04, 8.3], [1.11, 14.5, 8.25], [0.03, 10.98, 8.5], [2.39, 13.46, 8.85], [3.43, 14.87, 8.97], [3.85, 12.48, 9.02], [1.85, 13.38, 10.5], [0.47, 10.88, 10.36], [3.83, 14.3, 11.8], [3.35, 11.8, 11.8], [2.4, 13.28, 12.2], [0.01, 10.79, 12.12], [0.96, 12.27, 12.52], [1.44, 14.76, 12.52], [4.31, 10.69, 13.89], [2.88, 13.18, 13.89], [1.44, 11.6, 15.27], [0.96, 14.1, 15.27], [4.8, 10.59, 15.62], [2.4, 13.09, 15.62], [3.35, 14.57, 15.97], [3.84, 12.07, 15.97], [1.91, 12.99, 17.35], [0.48, 10.49, 17.35], [3.84, 13.9, 18.73], [3.35, 11.41, 18.73], [2.4, 12.89, 19.08], [4.8, 10.39, 19.08], [0.96, 11.87, 19.43], [1.44, 14.37, 19.43], [4.31, 10.29, 20.81], [2.88, 12.79, 20.81], [1.44, 11.21, 22.19], [0.95, 13.71, 22.19], [4.79, 10.19, 22.55], [2.39, 12.69, 22.55], [3.35, 14.17, 22.9], [3.84, 11.68, 22.9], [1.89, 12.61, 24.3], [0.51, 10.09, 24.26], [3.82, 13.55, 25.66], [3.36, 10.98, 25.54], [2.42, 12.44, 26.02], [4.75, 9.93, 25.99], [0.95, 11.41, 26.42], [1.38, 13.91, 26.48], [3.04, 12.34, 27.64], [3.52, 5.34, 46.84], [1.6, 3.87, 45.75], [1.6, 14.3, 45.75], [0.25, 1.58, 44.93], [2.66, 5.34, 45.28], [3.88, 14.12, 44.53], [3.88, 4.05, 44.52], [2.72, 1.59, 43.72], [1.9, 5.34, 43.5], [0.82, 0.31, 42.59], [0.82, 2.88, 42.59], [4.39, 5.34, 42.1], [2.01, 1.59, 41.94], [3.21, 2.88, 41.37], [3.2, 0.3, 41.36], [2.1, 5.34, 40.56], [1.25, 1.59, 40.25], [0.14, 4.06, 39.47], [0.14, 14.11, 39.47], [3.74, 1.59, 38.84], [1.34, 5.34, 38.84], [2.54, 14.12, 38.21], [2.54, 4.06, 38.21], [1.43, 1.59, 37.43], [0.59, 5.34, 37.12], [4.27, 0.31, 36.34], [4.27, 2.87, 36.34], [3.08, 5.34, 35.7], [0.68, 1.59, 35.7], [1.88, 2.87, 35.07], [1.88, 0.31, 35.07], [0.77, 5.34, 34.29], [4.72, 1.59, 33.98], [3.57, 4.08, 33.15], [3.68, 14.23, 33.28], [2.39, 1.6, 32.58], [0.05, 5.31, 32.54], [1.3, 14.11, 32.04], [1.06, 3.85, 31.94], [4.65, 1.03, 30.78], [4.12, 5.41, 30.81], [2.48, 0.38, 29.58], [3.0, 2.89, 30.16], [1.92, 5.5, 29.24], [3.87, 1.59, 29.21], [0.52, 2.56, 28.83], [4.4, 0.14, 27.86], [4.29, 4.91, 27.73], [3.52, 12.84, 46.84], [1.6, 11.37, 45.75], [1.6, 6.8, 45.75], [0.25, 9.08, 44.93], [2.66, 12.83, 45.28], [3.88, 6.63, 44.53], [3.88, 11.54, 44.52], [2.72, 9.08, 43.72], [1.9, 12.84, 43.5], [0.82, 7.8, 42.59], [0.82, 10.37, 42.59], [4.39, 12.83, 42.1], [2.01, 9.09, 41.94], [3.21, 10.37, 41.37], [3.2, 7.8, 41.36], [2.1, 12.83, 40.56], [1.25, 9.09, 40.25], [0.14, 11.56, 39.47], [0.14, 6.61, 39.47], [3.74, 9.09, 38.84], [1.34, 12.83, 38.84], [2.54, 6.62, 38.21], [2.54, 11.55, 38.21], [1.43, 9.09, 37.43], [0.59, 12.83, 37.12], [4.27, 7.81, 36.34], [4.27, 10.36, 36.34], [3.08, 12.83, 35.7], [0.68, 9.09, 35.7], [1.88, 10.37, 35.07], [1.88, 7.81, 35.07], [0.77, 12.83, 34.29], [4.72, 9.09, 33.98], [3.53, 11.65, 33.16], [3.72, 6.66, 33.15], [2.45, 9.07, 32.56], [4.78, 12.9, 32.62], [1.38, 6.46, 31.92], [1.06, 11.52, 31.94], [0.15, 8.91, 31.26], [4.04, 13.13, 30.88], [2.88, 8.13, 30.06], [3.38, 10.62, 30.16], [1.68, 12.77, 29.64], [4.36, 9.15, 29.5], [1.01, 10.28, 29.28], [0.38, 7.63, 28.95], [4.03, 9.73, 27.64]], "relaxed_positions_A": [[4.31, 1.12, 6.92], [1.52, 2.05, 8.3], [1.11, 4.5, 8.25], [0.03, 0.99, 8.5], [2.39, 3.46, 8.85], [3.43, 4.88, 8.97], [3.85, 2.48, 9.02], [1.85, 3.39, 10.5], [0.47, 0.88, 10.36], [3.83, 4.3, 11.8], [3.35, 1.81, 11.8], [2.4, 3.29, 12.2], [0.01, 0.79, 12.12], [0.96, 2.27, 12.52], [1.44, 4.77, 12.52], [4.31, 0.69, 13.89], [2.88, 3.19, 13.89], [1.44, 1.61, 15.27], [0.96, 4.11, 15.27], [4.8, 0.59, 15.62], [2.4, 3.09, 15.62], [3.35, 4.57, 15.97], [3.84, 2.07, 15.97], [1.91, 2.99, 17.35], [0.48, 0.49, 17.35], [3.84, 3.91, 18.73], [3.35, 1.41, 18.73], [2.4, 2.89, 19.08], [4.8, 0.4, 19.08], [0.96, 1.88, 19.43], [1.44, 4.38, 19.43], [4.31, 0.3, 20.81], [2.88, 2.8, 20.81], [1.45, 1.2, 22.19], [0.95, 3.71, 22.18], [0.0, 0.19, 22.54], [2.4, 2.7, 22.53], [3.35, 4.18, 22.89], [3.84, 1.67, 22.9], [1.9, 2.59, 24.26], [0.51, 0.07, 24.28], [3.86, 3.47, 25.62], [3.36, 1.01, 25.64], [2.41, 2.5, 25.96], [4.81, 15.0, 26.02], [0.99, 1.48, 26.31], [1.46, 3.98, 26.4], [2.93, 2.37, 27.68], [4.31, 6.12, 6.92], [1.52, 7.04, 8.3], [1.11, 9.5, 8.25], [0.03, 5.98, 8.5], [2.39, 8.46, 8.85], [3.43, 9.88, 8.97], [3.85, 7.48, 9.02], [1.85, 8.39, 10.5], [0.47, 5.88, 10.36], [3.83, 9.3, 11.8], [3.35, 6.81, 11.8], [2.4, 8.29, 12.2], [0.01, 5.79, 12.12], [0.96, 7.27, 12.52], [1.44, 9.77, 12.52], [4.31, 5.69, 13.89], [2.88, 8.19, 13.89], [1.44, 6.61, 15.27], [0.96, 9.11, 15.27], [4.8, 5.59, 15.62], [2.4, 8.09, 15.62], [3.35, 9.57, 15.97], [3.84, 7.07, 15.97], [1.91, 7.99, 17.35], [0.48, 5.49, 17.35], [3.84, 8.91, 18.73], [3.35, 6.41, 18.73], [2.4, 7.89, 19.08], [4.8, 5.39, 19.08], [0.96, 6.87, 19.43], [1.44, 9.37, 19.43], [4.31, 5.29, 20.81], [2.88, 7.79, 20.81], [1.45, 6.2, 22.19], [0.95, 8.7, 22.17], [-0.0, 5.2, 22.55], [2.39, 7.69, 22.54], [3.35, 9.18, 22.89], [3.84, 6.68, 22.89], [1.86, 7.59, 24.24], [0.5, 5.06, 24.27], [3.83, 8.48, 25.52], [3.31, 5.96, 25.53], [2.4, 7.48, 25.96], [4.74, 4.99, 26.01], [0.94, 6.44, 26.33], [1.4, 8.95, 26.35], [2.87, 7.3, 27.61], [4.31, 11.12, 6.92], [1.52, 12.04, 8.3], [1.11, 14.5, 8.25], [0.03, 10.98, 8.5], [2.39, 13.46, 8.85], [3.43, 14.87, 8.97], [3.85, 12.48, 9.02], [1.85, 13.38, 10.5], [0.47, 10.88, 10.36], [3.83, 14.3, 11.8], [3.35, 11.8, 11.8], [2.4, 13.28, 12.2], [0.01, 10.79, 12.12], [0.96, 12.27, 12.52], [1.44, 14.76, 12.52], [4.31, 10.69, 13.89], [2.88, 13.18, 13.89], [1.44, 11.6, 15.27], [0.96, 14.1, 15.27], [4.8, 10.59, 15.62], [2.4, 13.09, 15.62], [3.35, 14.57, 15.97], [3.84, 12.07, 15.97], [1.91, 12.99, 17.35], [0.48, 10.49, 17.35], [3.84, 13.9, 18.73], [3.35, 11.41, 18.73], [2.4, 12.89, 19.08], [4.8, 10.39, 19.08], [0.96, 11.87, 19.43], [1.44, 14.37, 19.43], [4.31, 10.29, 20.81], [2.88, 12.79, 20.81], [1.44, 11.22, 22.18], [0.96, 13.7, 22.19], [4.8, 10.19, 22.54], [2.4, 12.69, 22.54], [3.36, 14.17, 22.91], [3.84, 11.68, 22.9], [1.91, 12.62, 24.3], [0.52, 10.1, 24.26], [3.82, 13.56, 25.65], [3.37, 11.0, 25.54], [2.43, 12.45, 26.0], [4.77, 9.94, 25.97], [0.97, 11.42, 26.42], [1.39, 13.91, 26.48], [3.06, 12.36, 27.63], [3.48, 5.34, 46.78], [1.56, 3.87, 45.69], [1.56, 14.3, 45.69], [0.21, 1.58, 44.88], [2.62, 5.34, 45.23], [3.85, 14.12, 44.47], [3.84, 4.04, 44.47], [2.68, 1.59, 43.67], [1.87, 5.34, 43.45], [0.78, 0.3, 42.53], [0.78, 2.87, 42.54], [4.35, 5.34, 42.05], [1.97, 1.59, 41.89], [3.17, 2.88, 41.31], [3.17, 0.3, 41.31], [2.06, 5.34, 40.51], [1.21, 1.59, 40.2], [0.1, 4.06, 39.42], [0.1, 14.11, 39.42], [3.7, 1.59, 38.79], [1.3, 5.34, 38.79], [2.5, 14.11, 38.16], [2.5, 4.06, 38.15], [1.4, 1.59, 37.38], [0.55, 5.34, 37.06], [4.23, 0.31, 36.28], [4.23, 2.86, 36.28], [3.04, 5.34, 35.65], [0.64, 1.59, 35.65], [1.84, 2.87, 35.02], [1.84, 0.31, 35.02], [0.73, 5.34, 34.24], [4.68, 1.59, 33.93], [3.51, 4.09, 33.12], [3.63, 14.22, 33.24], [2.36, 1.6, 32.52], [0.01, 5.31, 32.48], [1.27, 14.09, 31.99], [1.0, 3.82, 31.92], [4.62, 1.0, 30.77], [4.07, 5.4, 30.76], [2.46, 0.37, 29.55], [2.99, 2.87, 30.15], [1.92, 5.47, 29.16], [3.87, 1.57, 29.19], [0.52, 2.55, 28.84], [4.4, 0.14, 27.85], [4.28, 4.91, 27.71], [3.48, 12.84, 46.78], [1.56, 11.37, 45.69], [1.56, 6.8, 45.69], [0.21, 9.08, 44.88], [2.62, 12.83, 45.23], [3.85, 6.63, 44.47], [3.84, 11.54, 44.47], [2.68, 9.08, 43.67], [1.87, 12.84, 43.45], [0.78, 7.8, 42.53], [0.78, 10.37, 42.54], [4.35, 12.83, 42.05], [1.97, 9.08, 41.89], [3.17, 10.37, 41.31], [3.17, 7.79, 41.31], [2.06, 12.83, 40.51], [1.21, 9.08, 40.2], [0.1, 11.55, 39.42], [0.1, 6.61, 39.42], [3.7, 9.08, 38.79], [1.3, 12.83, 38.79], [2.5, 6.62, 38.16], [2.5, 11.55, 38.15], [1.4, 9.08, 37.38], [0.55, 12.83, 37.06], [4.23, 7.81, 36.28], [4.23, 10.36, 36.28], [3.04, 12.83, 35.65], [0.64, 9.08, 35.65], [1.84, 10.37, 35.02], [1.84, 7.8, 35.02], [0.73, 12.83, 34.24], [4.68, 9.08, 33.93], [3.48, 11.64, 33.13], [3.7, 6.67, 33.1], [2.41, 9.06, 32.5], [4.74, 12.89, 32.56], [1.35, 6.44, 31.86], [1.01, 11.51, 31.9], [0.1, 8.88, 31.24], [3.98, 13.13, 30.84], [2.84, 8.13, 30.03], [3.38, 10.63, 30.13], [1.62, 12.74, 29.57], [4.33, 9.13, 29.47], [1.01, 10.23, 29.29], [0.37, 7.61, 28.95], [4.05, 9.74, 27.63]], "largest_force_eV_per_A": 0.115}, "notes_on_the_results": {"warnings": ["AlF₃'s bare levels, and so the dipole, are those of its partly filled plane, and may be far from a real surface's. So may the line-up, where the crystals hardly bond.", "In the slab of BaTiF₆, the elements' potentials have shifted from the bulk's by amounts that differ by 0.28 eV, and their mean places its edges.", "The joined cell has rearranged, moving an atom of F in BaTiF₆ by 3.4 Å, and another search could end elsewhere.", "The crystals have begun to react or mix, and the values include that. These atoms have lost at least half of their shortest bonds to their own crystal, and are bonded to the other: 1 F of BaTiF₆ (from Ti to Al)."]}, "run_times": ["structure search with the learned potential PET-MAD and D3 (240 atoms): 1,068 s on 16 vCPUs (AMD EPYC).", "r²SCAN+rVV10 potentials and edges of a bulk crystal in our DFT code, 2 runs (8 atoms): 5 to 9 s each on 16 vCPUs (AMD EPYC).", "HSE06 band edges of a bulk crystal in our DFT code, 2 runs (8 atoms): 7 to 10 s each on 16 vCPUs (AMD EPYC, Intel Xeon).", "r²SCAN+rVV10 relaxation of a slab in our DFT code, 3 runs (96 to 240 atoms): 173 to 1,679 s each on 16 vCPUs (AMD EPYC, Intel Xeon).", "r²SCAN+rVV10 single point of a slab in our DFT code, 3 runs (96 to 240 atoms): 102 to 461 s each on 16 vCPUs (AMD EPYC, Intel Xeon)."]}